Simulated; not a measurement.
{"material": "Pnma SnSe(100) on F-43m BN(110)", "family": "junctions of semiconductors and insulators", "design": {"substrate": "BN F-43m", "film": "SnSe", "fit": 1}, "method": "One abrupt interface between two stoichiometric slabs in vacuum, at 0 K, with the film strained to the substrate. Indices are on the axes of each space group's standard setting. Each crystal was relaxed beforehand in r²SCAN+rVV10 in VASP. The learned potential PET-MAD ranked its faces and endings, and with D3 chose the arrangement, and but for magnetic metals and some other magnets set the film's thinning and inner displacements and each slab's far face, which DFT holds as they are. r²SCAN+rVV10 in our DFT code (PAW, 480 eV, dipole correction) relaxed up to 6 Å on each side of the interface, and the same atoms of each slab alone, for up to three pairs of endings. The values are those of the pair with the highest work of separation less the cost of its two cuts, which is the potential's less what the bare slabs gain in DFT. Band edges are those of the unstrained bulk crystals in HSE06, plus any spin–orbit shift from r²SCAN in VASP, lined up by the atoms' potentials in each slab's middle, and followed to the interface along any field there.", "check_against_measurements": {"summary": "The valence offsets were compared with published measurements on 103 pairs, whatever face was measured, and the conduction offsets on 40, many of them derived from measured gaps. They were 0.91 and 0.93 eV off (root mean square). Half of the valence offsets were within 0.38 eV, but 19 missed by over 1 eV, and the worst by 3.9 eV. Sorted afterwards, those with a face that is said to be made neutral by a partly filled plane, or with a warning of a field, did no better than predicting no change, and those with a gap of over 6 eV were about 1.2 eV off. The work and the dipole are unchecked. About a fifth of the library was added after this comparison: most of its magnets, ordered alloys and semimetals, every crystal of over 24 atoms, and those with Pr, Nd or a noble gas.", "properties": {"valence offset": {"bar": "missed, with a mean error in a change of 0.92 eV, against a bar of 0.35 and 1.76 for predicting no change", "least_change_taken_as_resolved": "0.95 eV"}, "conduction offset": {"bar": "missed, with a mean error in a change of 0.70 eV, against a bar of 0.35 and 1.42 for predicting no change", "least_change_taken_as_resolved": "0.95 eV"}}}, "known_limit": "Our DFT code often warns that a k-mesh, which is shifted off Γ, lacks the crystal's symmetry. For 107 bulk crystals with that warning, the HSE06 gaps were within 0.1 eV of VASP's. Its effect on the slabs is untested.", "warnings": ["Nothing tests how far the two crystals would react in time, or whether this interface could be grown. Other faces, endings or oxygen contents can give very different values."], "substrate": {"formula": "BN", "space_group": "F-43m", "lattice_lengths_A": [3.611, 3.611, 3.611], "face": "(110)", "cells_in_the_ending": 1, "outer_planes_before_relaxing": "BN, BN at 1.3 Å, BN at 2.6 Å", "on_the_relaxed_bare_face": "each element's outermost atom lies at a depth of 0.0 Å for N and 0.2 Å for B", "hse06_gap_eV": 5.79, "r2scan_rvv10_gap_without_spin_orbit_coupling_eV": 4.96, "spin_orbit_coupling_included": false, "bare_ionisation_energy_eV": 7.97, "bare_electron_affinity_eV": 2.18}, "film": {"formula": "SnSe", "space_group": "Pnma", "lattice_lengths_A": [11.486, 4.112, 4.608], "face": "(100)", "cells_in_the_ending": 1, "outer_planes_before_relaxing": "Sn, Se at 0.3 Å, Se at 2.7 Å", "on_the_relaxed_bare_face": "each element's outermost atom lies at a depth of 0.0 Å for Sn and 0.3 Å for Se", "note": "The lattice lengths are the unstrained crystal's, and the bare levels the strained film's.", "hse06_gap_eV": 0.98, "r2scan_rvv10_gap_without_spin_orbit_coupling_eV": 0.84, "spin_orbit_coupling_included": true, "bare_ionisation_energy_eV": 4.67, "bare_electron_affinity_eV": 3.69}, "fit": "3 cells of SnSe(100) on 6 of BN(110), with [001] along [1-1-2], in 55.3 Å² and 180 atoms; the film is strained by +1.4% and −4.0% in the plane and +1.1% along its normal", "values": {"valence_offset_eV": 3.17, "conduction_offset_eV": -1.63, "work_of_separation_J_per_m2": 0.37, "shortest_distance_across_A": 3.1, "interface_dipole_eV": -0.13, "alignment": "straddling (type I), with the lower conduction edge in SnSe and the higher valence edge in SnSe"}, "standard_errors": {}, "definitions": {"valence_offset_eV": "The film's valence edge less the substrate's.", "conduction_offset_eV": "The film's conduction edge less the substrate's.", "work_of_separation_J_per_m2": "The energy to part the interface into two relaxed slabs, with the film still strained.", "shortest_distance_across_A": "The shortest distance between an atom of the substrate and one of the film.", "interface_dipole_eV": "How far joining raises the film's levels against the substrate's, from where a common vacuum level puts them."}, "search": ["the learned potential PET-MAD, with D3's dispersion, relaxed 32 placings, and has a work of separation of 0.41 J/m² for this one", "BN ends, before relaxing and in one cell of its face, in BN, BN at 1.3 Å, BN at 2.6 Å", "SnSe ends, before relaxing and in one cell of its face, in Sn, Se at 0.3 Å, Se at 2.7 Å"], "other_endings": [], "bonding": "shortest distance across 3.10 Å (Sn–N, the film's atom first); contacts within 1.17 times their covalent radii and 0.7 Å of both atoms' shortest: none", "structure": {"cell_A": [[2.553, 3.611, 0.0], [-10.212, 7.221, 0.0], [0.0, 0.0, 50.4]], "symbols": "B N B N B N B N B N B N B N B N B N B N B N B N B N B N B N B N B N B N B N B N B N B N B N B N B N B N B N B N B N B N B N B N B N B N B N B N B N B N B N B N B N B N B N B N B N B N B N B N B N B N B N B N B N B N B N B N B N B N B N B N B N B N B N B N B N B N Sn Se Se Sn Sn Se Se Sn Sn Se Se Sn Sn Se Se Sn Sn Se Se Sn Sn Se Se Sn Sn Se Se Sn Sn Se Se Sn Sn Se Se Sn Sn Se Se Sn Sn Se Se Sn Sn Se Se Sn", "substrate_atoms": 132, "positions_from_the_learned_potential_A": [[-7.66, 10.64, 7.35], [-8.94, 6.38, 7.13], [-6.38, 9.02, 8.36], [-7.66, 8.14, 8.37], [-7.66, 7.22, 9.7], [-6.38, 9.93, 9.68], [-6.38, 9.03, 10.95], [-7.66, 8.12, 10.95], [-7.66, 10.83, 12.23], [-6.38, 9.93, 12.23], [-6.38, 9.03, 13.5], [-7.66, 8.12, 13.5], [-7.66, 7.22, 14.78], [-8.94, 6.32, 14.78], [-6.38, 9.03, 16.06], [-7.66, 8.12, 16.06], [-7.66, 7.22, 17.3], [-8.94, 6.32, 17.33], [-6.38, 9.03, 18.64], [-7.66, 8.15, 18.64], [-7.66, 7.05, 19.65], [-8.93, 6.39, 19.88], [-5.11, 7.03, 7.35], [-3.83, 6.38, 7.13], [-3.83, 5.41, 8.36], [-5.11, 4.53, 8.37], [-2.55, 7.22, 9.7], [-3.83, 6.32, 9.68], [-3.83, 5.42, 10.95], [-5.11, 4.51, 10.95], [-5.11, 7.22, 12.23], [-3.83, 6.32, 12.23], [-3.83, 5.42, 13.5], [-5.11, 4.51, 13.5], [-5.11, 3.61, 14.78], [-3.83, 6.32, 14.78], [-3.83, 5.42, 16.06], [-5.11, 4.51, 16.06], [-2.55, 7.22, 17.3], [-3.83, 6.32, 17.33], [-3.83, 5.42, 18.63], [-5.11, 4.54, 18.64], [-2.55, 7.04, 19.64], [-3.83, 6.38, 19.87], [-7.66, 7.03, 7.35], [-6.38, 6.38, 7.13], [-6.38, 5.41, 8.36], [-5.11, 8.14, 8.37], [-5.11, 7.22, 9.7], [-6.38, 6.32, 9.68], [-6.38, 5.42, 10.95], [-5.11, 8.12, 10.95], [-7.66, 7.22, 12.23], [-6.38, 6.32, 12.23], [-6.38, 5.42, 13.5], [-5.11, 8.12, 13.5], [-5.11, 7.22, 14.78], [-6.38, 6.32, 14.78], [-6.38, 5.42, 16.06], [-5.11, 8.12, 16.06], [-5.11, 7.22, 17.3], [-6.38, 6.32, 17.33], [-6.38, 5.42, 18.64], [-5.1, 8.15, 18.64], [-5.1, 7.05, 19.65], [-6.38, 6.39, 19.89], [-2.55, 7.03, 7.35], [-3.83, 2.76, 7.13], [-1.28, 5.41, 8.36], [-2.55, 4.53, 8.37], [-2.55, 3.61, 9.7], [-1.28, 6.32, 9.68], [-1.28, 5.42, 10.95], [-2.55, 4.51, 10.95], [-2.55, 7.22, 12.23], [-1.28, 6.32, 12.23], [-1.28, 5.42, 13.5], [-2.55, 4.51, 13.5], [-2.55, 3.61, 14.78], [-3.83, 2.71, 14.78], [-1.28, 5.42, 16.06], [-2.55, 4.51, 16.06], [-2.55, 3.6, 17.3], [-1.28, 6.32, 17.33], [-1.28, 5.41, 18.63], [-2.55, 4.54, 18.63], [-2.55, 3.43, 19.64], [-3.83, 2.77, 19.87], [-0.0, 3.42, 7.35], [1.28, 2.76, 7.13], [-8.94, 9.02, 8.36], [-0.0, 0.92, 8.37], [-7.66, 10.83, 9.7], [1.28, 2.71, 9.68], [1.28, 1.81, 10.95], [0.0, 0.9, 10.95], [0.0, 3.61, 12.23], [1.28, 2.71, 12.23], [1.28, 1.81, 13.5], [0.0, 0.9, 13.5], [2.55, 3.61, 14.78], [1.28, 2.71, 14.78], [1.28, 1.81, 16.06], [0.0, 0.9, 16.06], [-7.66, 10.83, 17.31], [1.27, 2.71, 17.33], [1.27, 1.81, 18.64], [-0.0, 0.92, 18.64], [-7.66, 10.66, 19.67], [1.27, 2.76, 19.89], [-2.55, 3.42, 7.35], [-1.28, 2.76, 7.13], [-1.28, 1.8, 8.36], [-0.0, 4.53, 8.37], [0.0, 3.61, 9.7], [-1.28, 2.71, 9.68], [-1.28, 1.81, 10.95], [0.0, 4.51, 10.95], [-2.55, 3.61, 12.23], [-1.28, 2.71, 12.23], [-1.28, 1.81, 13.5], [0.0, 4.51, 13.5], [0.0, 3.61, 14.78], [-1.28, 2.71, 14.78], [-1.28, 1.81, 16.06], [0.0, 4.51, 16.06], [-0.0, 3.61, 17.3], [-1.28, 2.71, 17.33], [-1.28, 1.8, 18.64], [-0.0, 4.54, 18.64], [-0.0, 3.43, 19.66], [-1.28, 2.77, 19.88], [0.41, 5.01, 43.27], [1.04, 2.29, 42.98], [-1.93, 1.69, 40.56], [0.83, 1.99, 40.27], [-0.33, 3.92, 37.47], [-0.14, 0.6, 37.14], [-0.56, 3.61, 34.73], [0.1, 0.91, 34.41], [0.37, 4.91, 31.66], [1.03, 2.22, 31.34], [-1.95, 1.62, 28.93], [0.8, 1.91, 28.6], [-0.31, 3.86, 25.78], [-0.12, 0.55, 25.42], [-0.54, 3.64, 23.08], [0.11, 0.99, 22.7], [-2.99, 7.42, 43.27], [-2.36, 4.7, 42.98], [-5.34, 4.09, 40.56], [-2.58, 4.39, 40.27], [-3.73, 6.33, 37.47], [-3.54, 3.01, 37.14], [-3.97, 6.01, 34.73], [-3.31, 3.32, 34.41], [-3.03, 7.32, 31.66], [-2.37, 4.63, 31.34], [-5.35, 4.03, 28.93], [-2.6, 4.31, 28.6], [-3.79, 6.29, 25.82], [-3.54, 2.95, 25.66], [-3.96, 5.99, 23.14], [-3.36, 3.24, 22.95], [-6.39, 9.83, 43.27], [-5.76, 7.11, 42.98], [-8.74, 6.5, 40.56], [-5.98, 6.8, 40.27], [-7.14, 8.74, 37.47], [-6.95, 5.42, 37.14], [-7.37, 8.42, 34.73], [-6.71, 5.72, 34.41], [-6.44, 9.73, 31.66], [-5.78, 7.04, 31.34], [-8.76, 6.43, 28.93], [-6.01, 6.72, 28.6], [-7.17, 8.67, 25.69], [-6.96, 5.38, 25.55], [-7.34, 8.38, 22.98], [-6.73, 5.64, 22.77]], "relaxed_positions_A": [[-7.66, 10.64, 7.35], [-8.94, 6.38, 7.13], [-6.38, 9.02, 8.36], [-7.66, 8.14, 8.37], [-7.66, 7.22, 9.7], [-6.38, 9.93, 9.68], [-6.38, 9.03, 10.95], [-7.66, 8.12, 10.95], [-7.66, 10.83, 12.23], [-6.38, 9.93, 12.23], [-6.38, 9.03, 13.5], [-7.66, 8.12, 13.5], [-7.66, 7.22, 14.78], [-8.94, 6.32, 14.78], [-6.38, 9.03, 16.06], [-7.66, 8.12, 16.06], [-7.66, 7.22, 17.32], [-8.93, 6.32, 17.33], [-6.38, 9.03, 18.66], [-7.66, 8.15, 18.64], [-7.66, 7.05, 19.68], [-8.92, 6.38, 19.88], [-5.11, 7.03, 7.35], [-3.83, 6.38, 7.13], [-3.83, 5.41, 8.36], [-5.11, 4.53, 8.37], [-2.55, 7.22, 9.7], [-3.83, 6.32, 9.68], [-3.83, 5.42, 10.95], [-5.11, 4.51, 10.95], [-5.11, 7.22, 12.23], [-3.83, 6.32, 12.23], [-3.83, 5.42, 13.5], [-5.11, 4.51, 13.5], [-5.11, 3.61, 14.78], [-3.83, 6.32, 14.78], [-3.83, 5.42, 16.06], [-5.11, 4.51, 16.06], [-2.55, 7.21, 17.31], [-3.83, 6.31, 17.32], [-3.83, 5.4, 18.65], [-5.1, 4.53, 18.63], [-2.55, 7.03, 19.66], [-3.83, 6.37, 19.86], [-7.66, 7.03, 7.35], [-6.38, 6.38, 7.13], [-6.38, 5.41, 8.36], [-5.11, 8.14, 8.37], [-5.11, 7.22, 9.7], [-6.38, 6.32, 9.68], [-6.38, 5.42, 10.95], [-5.11, 8.12, 10.95], [-7.66, 7.22, 12.23], [-6.38, 6.32, 12.23], [-6.38, 5.42, 13.5], [-5.11, 8.12, 13.5], [-5.11, 7.22, 14.78], [-6.38, 6.32, 14.78], [-6.38, 5.42, 16.06], [-5.11, 8.12, 16.06], [-5.1, 7.21, 17.31], [-6.38, 6.32, 17.33], [-6.38, 5.41, 18.65], [-5.1, 8.14, 18.63], [-5.1, 7.04, 19.66], [-6.37, 6.38, 19.87], [-2.55, 7.03, 7.35], [-3.83, 2.76, 7.13], [-1.28, 5.41, 8.36], [-2.55, 4.53, 8.37], [-2.55, 3.61, 9.7], [-1.28, 6.32, 9.68], [-1.28, 5.42, 10.95], [-2.55, 4.51, 10.95], [-2.55, 7.22, 12.23], [-1.28, 6.32, 12.23], [-1.28, 5.42, 13.5], [-2.55, 4.51, 13.5], [-2.55, 3.61, 14.78], [-3.83, 2.71, 14.78], [-1.28, 5.42, 16.06], [-2.55, 4.51, 16.06], [-2.55, 3.6, 17.31], [-1.27, 6.31, 17.33], [-1.28, 5.39, 18.65], [-2.55, 4.53, 18.63], [-2.56, 3.42, 19.65], [-3.83, 2.76, 19.86], [-0.0, 3.42, 7.35], [1.28, 2.76, 7.13], [-8.94, 9.02, 8.36], [-0.0, 0.92, 8.37], [-7.66, 10.83, 9.7], [1.28, 2.71, 9.68], [1.28, 1.81, 10.95], [0.0, 0.9, 10.95], [0.0, 3.61, 12.23], [1.28, 2.71, 12.23], [1.28, 1.81, 13.5], [0.0, 0.9, 13.5], [2.55, 3.61, 14.78], [1.28, 2.71, 14.78], [1.28, 1.81, 16.06], [0.0, 0.9, 16.06], [-7.66, 10.83, 17.33], [1.28, 2.71, 17.33], [1.28, 1.8, 18.67], [0.0, 0.92, 18.64], [-7.66, 10.67, 19.73], [1.26, 2.76, 19.89], [-2.55, 3.42, 7.35], [-1.28, 2.76, 7.13], [-1.28, 1.8, 8.36], [-0.0, 4.53, 8.37], [0.0, 3.61, 9.7], [-1.28, 2.71, 9.68], [-1.28, 1.81, 10.95], [0.0, 4.51, 10.95], [-2.55, 3.61, 12.23], [-1.28, 2.71, 12.23], [-1.28, 1.81, 13.5], [0.0, 4.51, 13.5], [0.0, 3.61, 14.78], [-1.28, 2.71, 14.78], [-1.28, 1.81, 16.06], [0.0, 4.51, 16.06], [0.0, 3.6, 17.32], [-1.28, 2.7, 17.33], [-1.27, 1.79, 18.66], [0.0, 4.53, 18.64], [-0.01, 3.43, 19.68], [-1.29, 2.76, 19.87], [0.49, 5.0, 43.26], [1.12, 2.29, 42.97], [-1.86, 1.68, 40.55], [0.9, 1.98, 40.27], [-0.25, 3.91, 37.46], [-0.06, 0.59, 37.14], [-0.48, 3.6, 34.73], [0.17, 0.9, 34.41], [0.45, 4.91, 31.66], [1.11, 2.21, 31.33], [-1.87, 1.61, 28.93], [0.88, 1.9, 28.6], [-0.25, 3.8, 25.79], [-0.08, 0.51, 25.33], [-0.49, 3.58, 23.07], [0.12, 0.92, 22.65], [-2.91, 7.41, 43.26], [-2.28, 4.69, 42.97], [-5.26, 4.09, 40.55], [-2.5, 4.38, 40.27], [-3.66, 6.32, 37.46], [-3.46, 3.0, 37.14], [-3.89, 6.01, 34.73], [-3.23, 3.31, 34.41], [-2.95, 7.31, 31.66], [-2.3, 4.62, 31.33], [-5.27, 4.02, 28.93], [-2.53, 4.3, 28.6], [-3.74, 6.25, 25.88], [-3.48, 2.91, 25.68], [-3.92, 5.92, 23.19], [-3.32, 3.18, 23.0], [-6.32, 9.82, 43.26], [-5.69, 7.1, 42.97], [-8.67, 6.49, 40.55], [-5.9, 6.79, 40.27], [-7.06, 8.73, 37.46], [-6.87, 5.41, 37.14], [-7.29, 8.41, 34.73], [-6.63, 5.72, 34.41], [-6.36, 9.72, 31.66], [-5.7, 7.03, 31.33], [-8.68, 6.42, 28.93], [-5.93, 6.71, 28.6], [-7.17, 8.62, 25.68], [-6.94, 5.34, 25.56], [-7.33, 8.29, 22.94], [-6.71, 5.53, 22.83]], "largest_force_eV_per_A": 0.179}, "run_times": ["structure search with the learned potential PET-MAD and D3 (180 atoms): 847 s on 16 vCPUs (AMD EPYC).", "r²SCAN+rVV10 potentials and edges of a bulk crystal in our DFT code, 2 runs (2 to 8 atoms): 5 to 18 s each on 16 vCPUs (AMD EPYC).", "HSE06 band edges of a bulk crystal in our DFT code, 2 runs (2 to 8 atoms): 6 to 15 s each on 16 vCPUs (AMD EPYC).", "r²SCAN+rVV10 relaxation of a slab in our DFT code, 3 runs (48 to 180 atoms): 91 to 3,260 s each on 16 vCPUs (Intel Xeon).", "r²SCAN+rVV10 single point of a slab in our DFT code, 3 runs (48 to 180 atoms): 29 to 142 s each on 16 vCPUs (AMD EPYC)."]}